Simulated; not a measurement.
{"formula": "Y3Pd4Sn4", "space_group": "Immm", "property": "Bader charges", "method": {"name": "r²SCAN, with Bader's analysis of the density", "program": "our DFT code", "known_error": "In our tests on over 100 crystals, our DFT code's and VASP's mean charges of an element differed by 0.01 e in the median, and by about 0.3 e at most, in perchlorates, where our DFT code's match a calculation with all the electrons."}, "notes": ["Sites are numbered by element in the order of the structure's list, and are given only where an element's atoms differ by 0.05 e or more.", "A Bader charge is not an oxidation state: in a salt it's usually smaller, and in an alloy it also counts how the atoms share the space.", "Our own script averages the atoms' charges, and gives any maximum of the density on a bond between two like atoms of a non-metal or metalloid to those atoms.", "Electrons between the atoms, as in an electride, count as an atom's unless the density has a maximum there.", "The values leave out spin–orbit coupling."], "values": {"mean_charges_e": {"Y": 1.69, "Pd": -0.84, "Sn": -0.43}, "charges_of_unlike_sites_e": {"Y1": 1.64, "Y2": 1.72, "Sn1": -0.95, "Sn2": 0.09}, "mean_basin_volumes_Å3": {"Y": 16.4, "Pd": 21.6, "Sn": 25.6}}, "structure": {"cell": {"a": 4.408, "b": 7.353, "c": 14.675}, "sites": [["Y", "2a", 0, 0, 0], ["Y", "4j", 0.5, 0, 0.3698], ["Pd", "8l", 0, 0.2975, 0.3216], ["Sn", "4h", 0, 0.1972, 0.5], ["Sn", "4i", 0, 0, 0.2135]], "relaxed_in": "r²SCAN", "starting_structure": "a guess, made by putting other elements into a structure that a learned potential had relaxed, and scaling its cell"}, "ground_state": {"method": "r²SCAN", "program": "our DFT code", "energy_above_hull_meV_per_atom": 28, "magnetic_order": "none"}, "run_times": {"this_property": ["Our DFT code, r²SCAN single point with Bader charges (11 atoms, 432 k-points): 24 s on 16 vCPUs (Intel Xeon)."]}}